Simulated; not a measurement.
{"property": "local vibrational modes of a defect", "host": "zinc-blende BAs", "formula": "BAs", "defect": "Si on a site of B paired with an interstitial H", "symbol": "Si_B–H_i", "charge": "0", "space_group_of_the_host": "F-43m", "series": ["Local modes of an interstitial H paired with another defect, in zinc-blende BAs", "Local modes of Si_B–H_i in zinc-blende BAs, by charge", "Local modes of Si_B–H_i(0) across hosts"], "method": "Every value is calculated by DFT, and not measured, in the plane-wave PAW program VASP 6.6.1, and is in the meta-GGA r²SCAN unless it's under another method's name. The cell has 64 sites, on the lattice of r²SCAN in our DFT code, with a shifted 2×2×2 k-mesh, a cutoff of 500 eV and the PAW files As_GW, B_GW, H_GW and Si. Each run began with a rough one in PBEsol. The form and spin that it starts from were the lowest at this charge in HSE06, in a search of many sites, shapes and spins in our DFT code, on an earlier build, in which this charge is stable for some Fermi levels. That leaves out states whose carrier spreads into the host's bands. Such a search misses a lower form in about 4% of cases. r²SCAN relaxed that start, and moved the light atom (H#1) by ±0.02 Å along three axes. The other force constants began as the perfect supercell's in r²SCAN, with guessed springs for new bonds. Those that a local mode needs were then calculated, by further moves along it, until at least 95% of it lay along calculated moves. That analysis is by our own code. To compare methods, r²SCAN, the screened hybrid HSE06 and the GGAs PBEsol and RPBE were each set to relax the defect in a cell of 64 sites with one k-point, and to move it there along the highest of those modes, up to three (only the highest of a degenerate set), allowing for a small change in their shape. All keep that one lattice. Each method's own would change its values. A stretch's anharmonic levels solve Schrödinger's equation on r²SCAN's curve along that mode alone. That leaves out its coupling to bends, rotation and the neighbours' own motion, which matters most for H between two atoms or in a strong hydrogen bond. There is no dispersion term, spin–orbit coupling, temperature or zero-point expansion of the lattice.", "lab_check": "For modes of H, r²SCAN passed a check against 43 measured lines, mostly stretches, in Si, Ge, III–V and II–VI compounds and oxides. Taking the anharmonic fundamental where one is given, it was 3.3% off on average and 12% at worst, and its changes between defects in one host were 15% off, with the right sign in all 61 that were over 3%. Ten of those stretches have only a harmonic value, which was 5% too high on average. With the same anharmonic shifts, HSE06 was about 4% off (mostly too high), PBEsol 6% (mostly too low) and RPBE 3%. Over both H and heavier atoms, 45 isotope shifts were 4.6% off. Most of the measured lines were read in abstracts, reviews and tables, and no mode in a gap of the host's bands was among them.", "known_error": "No larger cell was tried in this host. In silicon, a cell of this size with this k-mesh mostly gave wavenumbers up to 3% lower than one of 216 sites, and another structure for H beside Pt or Ag. Harder PAW files at 950 eV changed 115 defects' modes by 0.5% on average and 7% at most. Moving every atom changed three defects' by at most 0.2%. A mode near a band's edge can count as local in one cell and not in another, and one can be missed if it's weakly localised, above all in a gap, or if it lies mostly on a displaced neighbour. Under 1,000 cm⁻¹ HSE06's values, which come from its forces, are now and then rough. ", "definitions": "A local mode here lies outside the perfect crystal's phonon bands (over 1% above their top, or in a gap and 2.5% clear of them), and has at least 30% of its kinetic energy on the light atoms and their neighbours. The defect's other atoms may have modes of their own, which are given apart, and only where they were calculated and lie over 2% above the bands. The point group is that of the atoms within about 3 Å of the defect, to 0.05 Å. Modes that it makes degenerate are given as one, at their mean, since the cell's shape and its k-points can split them, and can lower the point group too. Wavenumbers are harmonic unless they're called anharmonic, and are for each element's commonest isotope. Whether a mode shows in infrared absorption or Raman scattering isn't calculated. A light atom's force constants and own wavenumbers are with every other atom held, along its three principal axes, and aren't lines of a spectrum. Its quartiles are those of the wavenumbers among which its kinetic energy along that axis is shared once all atoms move. Inside the host's bands these are rough, since they rest mostly on the perfect crystal's force constants, and are no sharp lines. A small v is a vacancy.", "structure_in_r²SCAN": {"shape": "One H lies between the sites, with 1 Si at 1.53 Å, 3 B at 2.22 Å and 6 As at 2.48 to 2.53 Å. One Si lies 0.31 Å from a 4-fold site of B, with 1 H at 1.53 Å and 4 As at 2.26 to 2.42 Å. Those two atoms are 1.53 Å apart.", "point_group": "C3v", "atoms_Å": {"H#1": "0.000 0.000 0.000", "Si#2": "-0.882 -0.881 0.882", "As#3": "-2.278 -2.278 2.278", "As#4": "0.266 0.266 2.452", "As#5": "-2.452 0.266 -0.266", "As#6": "0.266 -2.452 -0.265"}, "largest_force_left_eV/Å": 0.008}, "electrons_in_r²SCAN": {"net_spin_μB": 0, "least_gap_within_one_spin_at_the_k_point_eV": 1.98, "energies_of_other_net_spins_above_it_unrelaxed_with_64_sites_and_one_k_point_eV": {"2 μB": 2.13}}, "top_of_the_host's_phonon_bands_in_r²SCAN": "732 cm⁻¹, from the force constants of a perfect cell of 216 sites. Those lack the long-range field of the longest longitudinal optical waves, which may lie higher, or in a gap. Without that field a gap among the optical bands can also close, and a mode in it then isn't listed.", "local_modes": [{"r²SCAN_wavenumber_cm⁻¹": 1911, "degeneracy": 1, "lies": "161% above the host's phonon bands", "motion": "It mainly stretches Si#2–H#1.", "shares_of_its_kinetic_energy": {"H#1": 0.98, "Si#2": 0.02}, "moves_for_a_longest_of_1": {"H#1": "0.58 0.58 -0.58"}, "changes_of_bonds_with_those_moves": {"H#1–Si#2": 1.03}, "direction_of_H#1's_move": "0° from a ⟨111⟩ direction", "isotopes_in_r²SCAN": [{"change": "D in place of H at H#1", "wavenumber_cm⁻¹": 1367, "shift_cm⁻¹": -544.1, "ratio_of_H's_to_D's": 1.398}, {"change": "³⁰Si in place of ²⁸Si at Si#2", "wavenumber_cm⁻¹": 1910, "shift_cm⁻¹": -1.3}], "anharmonic_in_r²SCAN": {"fundamental_cm⁻¹": 1844, "change_from_the_harmonic_%": -3.5, "first_overtone_cm⁻¹": 3624, "fundamental_with_D_cm⁻¹": 1333, "ratio_of_H's_to_D's": 1.384, "change_in_Si#2–H#1_in_Å_and_energy_in_eV": ["-0.342 1.388", "-0.171 0.255", "0.000 0.000", "0.171 0.149", "0.342 0.475", "0.514 0.871"], "notes": ["Of the terms that are left out, the neighbours' giving way to its mean pull would by itself lower it by roughly 2%."]}, "by_method_with_64_sites_and_one_k_point_cm⁻¹": {"r²SCAN": 1911, "HSE06": 1887, "PBEsol": 1738, "RPBE": 1807}, "methods'_range_as_%_of_their_mean": 9.4}, {"r²SCAN_wavenumber_cm⁻¹": 1097, "degeneracy": 2, "split_in_this_cell_into_cm⁻¹": [1097, 1096], "lies": "50% above the host's phonon bands", "motion": "H#1 moves across its bond to Si#2: a bend, or wag.", "shares_of_its_kinetic_energy": {"H#1": 0.99}, "isotopes_in_r²SCAN": [{"change": "D in place of H at H#1", "wavenumber_cm⁻¹": 783, "shift_cm⁻¹": -314.1, "ratio_of_H's_to_D's": 1.401}], "by_method_with_64_sites_and_one_k_point_cm⁻¹": {"r²SCAN": 1109, "HSE06": 1124, "PBEsol": 1045, "RPBE": 1067}, "methods'_range_as_%_of_their_mean": 7.3}, {"r²SCAN_wavenumber_cm⁻¹": 516, "degeneracy": 2, "split_in_this_cell_into_cm⁻¹": [517, 516], "lies": "in the gap between the host's phonon bands, from 324 to 615 cm⁻¹", "motion": "It's mostly a motion of other atoms, with under a tenth of its kinetic energy on H#1.", "shares_of_its_kinetic_energy": {"Si#2": 0.8, "As#6": 0.06, "As#4": 0.06, "As#5": 0.06}, "by_method_with_64_sites_and_one_k_point_cm⁻¹": {"r²SCAN": 512, "HSE06": 515, "PBEsol": 500, "RPBE": 509}, "methods'_range_as_%_of_their_mean": 3.0}, {"r²SCAN_wavenumber_cm⁻¹": 378, "degeneracy": 1, "lies": "in the gap between the host's phonon bands, from 324 to 615 cm⁻¹", "motion": "It's mostly a motion of other atoms, with under a tenth of its kinetic energy on H#1.", "shares_of_its_kinetic_energy": {"Si#2": 0.72, "As#3": 0.15, "As#5": 0.03, "As#6": 0.02, "As#4": 0.02}, "moves_for_a_longest_of_1": {"H#1": "-0.45 -0.45 0.44", "Si#2": "-0.58 -0.58 0.58", "As#3": "0.16 0.16 -0.16", "As#4": "0.07 0.07 0.05", "As#5": "-0.05 0.07 -0.07", "As#6": "0.07 -0.05 -0.07"}, "changes_of_bonds_with_those_moves": {"H#1–Si#2": 0.23}, "isotopes_in_r²SCAN": [{"change": "³⁰Si in place of ²⁸Si at Si#2", "wavenumber_cm⁻¹": 368, "shift_cm⁻¹": -9.1}]}], "light_atoms_in_r²SCAN": [{"atom": "H#1", "neighbours_Å": {"Si#2": 1.527}, "principal_axes": [{"axis": "-0.58 -0.58 0.58", "force_constant_eV/Å²": 13.3, "own_wavenumber_cm⁻¹": 1891, "quartiles_cm⁻¹": [1910, 1910, 1910]}, {"axis": "-0.77 0.62 -0.15", "force_constant_eV/Å²": 4.42, "own_wavenumber_cm⁻¹": 1092, "quartiles_cm⁻¹": [1100, 1100, 1100]}, {"axis": "0.27 0.53 0.80", "force_constant_eV/Å²": 4.41, "own_wavenumber_cm⁻¹": 1091, "quartiles_cm⁻¹": [1100, 1100, 1100]}], "harmonic_zero_point_energy_saved_by_D_meV": 73}], "bonds_by_method_with_64_sites_and_one_k_point_Å": {"H#1–Si#2": {"r²SCAN": 1.522, "HSE06": 1.531, "PBEsol": 1.562, "RPBE": 1.544}}, "host_crystal": {"primitive_cell_Å": ["2.3922 -2.3922 0.0000", "-2.3922 0.0000 -2.3922", "2.3922 2.3922 0.0000"], "supercell_matrices": {"64 sites": [[-2, 0, 2], [-2, 0, -2], [-2, -4, -2]]}}, "run_times": ["r²SCAN relaxation, force constants and local modes, in VASP, in the small cell, on a 2×2×2 k-mesh (65 atoms): 2,056 s on 16 vCPUs (AMD EPYC).", "r²SCAN relaxation and displacements, in VASP, in the small cell (65 atoms): 214 s on 16 vCPUs (AMD EPYC).", "HSE06 relaxation and displacements, in VASP, in the small cell (65 atoms): 321 s on 32 vCPUs (Intel Xeon).", "PBEsol relaxation and displacements, in VASP, in the small cell (65 atoms): 84 s on 16 vCPUs (AMD EPYC).", "RPBE relaxation and displacements, in VASP, in the small cell (65 atoms): 125 s on 16 vCPUs (AMD EPYC).", "r²SCAN single point at another spin, in VASP, in the small cell (65 atoms): 68 s on 16 vCPUs (AMD EPYC)."]}